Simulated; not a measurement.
{"material": "amorphous Ge₁₉Sb₅Te₆₆.₉Se₉.₁", "family": "chalcogenide glasses", "design": {"Ge": 19, "As": 0, "Sb": 5, "Si": 0, "Ga": 0, "chalcogens": {"Te": 88, "Se": 12}}, "nominal_atomic_percent": {"Ge": 19, "Sb": 5, "Te": 66.88, "Se": 9.12}, "method": "One small cell of this glass, which a learned potential quenched from the melt. r²SCAN-D3 in the DFT code relaxed the atoms without spin, in a cell whose volume the potential had set, and HSE06 was run on the result. A gap lies between a cell's highest filled and lowest empty levels at Γ. The gap without tail states leaves about four orbitals per hundred atoms out of each band. The formation energy is from the elements' crystals, with no correction. The quench is many orders of magnitude faster than any real melt's, and the glass has no hydrogen or pores, so a deposited film may be denser or lighter. This composition may crystallise or unmix when it is really melted. In tests r²SCAN-D3 lowered the potential's resting cells by 20 to 75 meV/atom, so the potential's structures are approximate.", "check_against_measurements": "None of these values has been checked against measurements.", "atoms_in_the_cell": {"Ge": 15, "Sb": 4, "Se": 7, "Te": 53}, "shows_crystalline_order": false, "formation_energy_ev_per_atom": 0.041, "r2scan_gap_ev": 0.306, "r2scan_gap_without_tail_states_ev": 0.995, "hse06_gap_ev": 0.415, "hse06_gap_without_tail_states_ev": 1.317, "relaxation": {"converged": true, "steps": 17, "energy_change_ev": -2.863, "largest_force_left_ev_per_angstrom": 0.044}, "structure_from_the_learned_potential": {"cubic_cell_side_angstrom": 14.042, "positions_angstrom": {"Ge": [[8.223, 6.654, 13.162], [9.082, 9.138, 2.076], [0.84, 5.301, 7.559], [10.295, 7.928, 3.898], [13.608, 8.302, 5.777], [10.281, 0.837, 5.638], [13.15, 4.213, 13.69], [6.044, 7.094, 8.114], [5.485, 8.546, 11.546], [11.792, 10.991, 10.047], [10.746, 0.218, 12.263], [13.762, 0.039, 9.983], [0.258, 1.233, 13.596], [3.223, 7.328, 4.878], [11.013, 0.513, 2.024]], "Sb": [[2.111, 10.84, 9.62], [1.798, 9.934, 2.563], [6.268, 0.342, 4.187], [11.284, 4.098, 4.424]], "Se": [[3.137, 7.706, 2.535], [5.531, 9.192, 9.248], [9.654, 2.164, 3.562], [0.882, 3.164, 0.815], [12.367, 2.182, 12.402], [6.335, 6.336, 11.742], [0.957, 12.749, 8.33]], "Te": [[4.848, 2.799, 13.046], [7.665, 0.484, 6.761], [8.084, 3.817, 7.655], [7.149, 7.583, 1.307], [4.207, 13.1, 5.677], [4.09, 3.734, 2.827], [2.589, 5.91, 12.976], [5.161, 12.889, 9.54], [9.5, 9.751, 10.077], [2.028, 9.34, 6.067], [12.927, 14.012, 5.283], [0.618, 2.911, 8.706], [12.577, 6.469, 7.404], [8.537, 6.389, 8.587], [10.877, 9.767, 0.32], [13.995, 13.26, 1.229], [2.302, 11.895, 12.271], [0.479, 9.412, 0.126], [7.904, 11.404, 2.77], [13.879, 2.36, 4.482], [4.361, 10.954, 1.832], [3.017, 8.632, 12.63], [12.492, 12.275, 12.24], [11.267, 13.077, 8.423], [2.369, 6.823, 9.05], [2.082, 0.621, 11.742], [1.906, 5.076, 5.18], [8.92, 5.782, 4.308], [8.016, 11.747, 7.204], [5.557, 2.952, 5.006], [4.49, 5.084, 8.807], [9.179, 4.188, 13.348], [1.944, 0.113, 3.003], [6.426, 12.89, 12.024], [12.315, 10.553, 6.175], [4.209, 13.669, 1.403], [9.473, 0.507, 10.012], [2.648, 1.763, 7.273], [12.839, 7.454, 3.397], [0.004, 5.954, 12.008], [13.772, 9.27, 9.813], [4.868, 1.623, 9.265], [5.65, 10.791, 6.088], [6.336, 3.646, 1.139], [10.324, 12.404, 3.614], [6.78, 10.305, 13.015], [5.781, 7.2, 5.477], [9.955, 9.145, 6.207], [11.153, 5.161, 1.065], [10.797, 3.137, 7.168], [9.078, 0.173, 0.18], [10.382, 8.05, 12.164], [6.945, 2.461, 11.29]]}}, "structure_relaxed_by_dft": {"cubic_cell_side_angstrom": 14.042, "positions_angstrom": {"Ge": [[8.348, 6.534, 13.136], [9.159, 9.131, 1.949], [0.682, 5.357, 7.553], [10.228, 7.979, 3.919], [13.395, 8.5, 5.916], [10.427, 0.169, 5.505], [13.147, 4.245, 13.74], [5.879, 6.883, 7.883], [5.638, 8.463, 11.262], [12.232, 11.049, 9.754], [10.742, 0.335, 12.423], [13.825, 0.164, 10.265], [0.397, 1.248, 13.552], [2.92, 7.395, 4.989], [11.271, 0.896, 2.016]], "Sb": [[2.015, 10.559, 10.154], [1.704, 10.157, 2.57], [5.705, 0.563, 4.729], [11.463, 4.065, 4.678]], "Se": [[2.712, 7.729, 2.641], [5.584, 9.027, 8.909], [9.907, 2.097, 3.82], [0.969, 3.201, 0.776], [12.478, 2.282, 12.33], [6.61, 6.261, 11.556], [0.599, 12.334, 8.807]], "Te": [[5.053, 2.561, 13.411], [7.55, 0.504, 6.806], [8.216, 3.595, 7.793], [7.137, 7.78, 1.054], [3.711, 12.896, 6.024], [4.115, 3.885, 3.042], [2.715, 5.656, 12.835], [4.75, 12.839, 9.083], [9.742, 9.877, 10.169], [1.77, 9.42, 6.201], [13.216, 13.588, 5.142], [0.266, 2.976, 8.582], [12.399, 6.524, 7.368], [8.409, 6.354, 8.216], [11.202, 9.234, 0.288], [0.264, 13.362, 1.362], [1.825, 11.761, 12.747], [0.653, 9.464, 0.037], [8.24, 11.477, 2.419], [0.057, 2.054, 4.492], [4.412, 10.848, 2.037], [3.364, 8.342, 12.623], [12.637, 12.512, 12.245], [11.146, 13.43, 8.636], [2.272, 6.793, 9.032], [2.154, 0.641, 11.717], [1.68, 5.105, 5.18], [9.073, 5.65, 4.068], [7.894, 11.773, 6.922], [5.676, 3.422, 5.261], [4.4, 5.061, 9.061], [9.152, 3.991, 13.45], [2.4, 0.614, 2.508], [6.208, 13.042, 11.553], [11.996, 10.612, 6.572], [4.533, 13.458, 1.037], [9.224, 0.406, 10.289], [2.233, 1.748, 7.071], [12.836, 7.894, 3.434], [0.143, 5.683, 11.804], [13.753, 8.905, 10.417], [4.43, 1.596, 8.868], [5.901, 11.369, 4.973], [6.38, 3.904, 1.404], [10.824, 12.475, 3.299], [6.548, 10.514, 12.684], [5.527, 7.272, 5.324], [9.875, 8.831, 6.4], [11.225, 4.929, 1.309], [10.95, 3.162, 7.442], [9.128, 0.614, 0.345], [10.47, 7.945, 11.973], [7.015, 2.844, 11.496]]}}, "run_times": ["a learned potential's quench at 0.5 K/ps in LAMMPS, 4 melts to a run, 4 runs (399 to 401 atoms): 7,487 to 7,600 s each on 4 vCPUs (AMD EPYC).", "a learned potential's quench of 6 small cells in LAMMPS (79 atoms): 313 s on 4 vCPUs (AMD EPYC).", "r²SCAN-D3 relaxation, 6 runs (79 to 80 atoms): 140 to 1,309 s each on 16 vCPUs (AMD EPYC, Intel Xeon).", "r²SCAN-D3 single point, 6 runs (79 to 80 atoms): 14 to 25 s each on 16 vCPUs (AMD EPYC, Intel Xeon).", "HSE06 single point, 6 runs (79 to 80 atoms): 35 to 90 s each on 16 vCPUs (AMD EPYC, Intel Xeon)."]}